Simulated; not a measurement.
{"title": "Diffusion of He through W, as an interstitial", "series": ["He in elemental metals, between the sites", "Light impurities in W, between the sites"], "method": "Plane-wave PAW DFT in VASP 6.6.1, in a neutral periodic cell of the ideal crystal, of fixed size, with no spin–orbit coupling. The supercells have no spin, though PBEsol tested the guest's main structures for a moment. The learned potentials PET-MAD-S 1.6 and PET-OMAD-S 1.0 proposed structures and shaped the optimiser's steps, and give none of the values. r²SCAN relaxed them with quicker settings: a coarse 2×2×2 k-mesh, a smearing of 0.2 eV, a cutoff of 400 eV, and softer PAW datasets, some with fewer semicore shells. Those also gave the guest's force constants, by central differences with the host held still. Its final energies are single points at 500 eV, with the recommended or harder datasets, on a 5×5×5 mesh in the coarse mesh's density (Harris's energy), extrapolated from a smearing of 0.1 eV to none. For those each structure was given any symmetry that it had within 0.1 Å, and stretched to those datasets' lattice, which was relaxed at 800 eV. r²SCAN+rVV10, PBEsol and RPBE gave single points at those structures on the coarse mesh, stretched to each one's own lattice (for r²SCAN+rVV10 only to first order, by the pressure), and take r²SCAN's correction for the mesh and its force constants. Each relaxed its own gases and elements.", "search": "Between them the potentials found 4 forms and tried 101 paths. r²SCAN's runs on those that could matter numbered 7 for single points, 3 for relaxations and 5 for searches for saddles. Each new saddle that converged was followed down to its ends. Twenty random cases were searched again, harder and from another seed but with the same potentials. They gave no path that was over 0.02 eV (1%) lower. The guest may push out a host atom that stays near, but the crystal has no other defect. In a real film, grain boundaries are often much faster than the lattice.", "definitions": "A migration barrier is the highest saddle of the lowest path found on which the guest can travel without end in those directions, over its lowest form. Directions are on the conventional cell's three axes. The diffusivity is a lone interstitial's, from harmonic transition-state theory for each hop found, summed over the crystal's network of them. It counts only the guest's own vibrations, and leaves out the host's, tunnelling, recrossing, expansion, melting and changes of phase. The theory fails where a barrier is under a few kT, and an error of 0.1 eV is 0.75 decades at 400 °C. The activation energy and D₀ are those of the tangent to ln D against 1/kT. The permeability is the interstitials' steady flux times a film's thickness, with 1 bar of each named gas on one side and no guest on the other. It assumes a dilute solution, surfaces in equilibrium with the gases, and that no compound of the guest forms, so under a reactive gas it's only a coefficient, to be scaled down to the guest's real activity. A relaxation volume is the defect's swelling of the crystal at a fixed shape: the rise in the cell's pressure times its volume, over the bulk modulus for an even scaling of the perfect crystal. A free crystal's can differ much where the crystal is anisotropic or its atoms shift under pressure, and a small one even in sign. The strain energy is roughly what the even swelling would release, and hasn't been taken off.", "known_errors": "We found no sound measurement for this sort of guest and host, so these values are unchecked. In tests, a still finer mesh moved barriers by up to 0.04 eV (3%) in eight cases, harder datasets at 600 eV by up to 0.01 eV (1%) in six, and a self-consistent density by as much in five. The fine mesh's own correction can be 0.2 eV (about 10%), so the path that the coarse one chose may not be quite the lowest. The cell's size wasn't tested. Relaxation volumes come from the coarse mesh, and were up to 12% off for five interstitials, and probably about 20% for copper's vacancy, though one doubtful test gave 50%. A hop that seemed to lie well under the highest had only one single point, which can miss its top.", "doubts": ["Some of these results are doubtful; see the notes after them."], "host": {"name": "W", "structure": "body-centred cubic", "space_group": "Im-3m (229)", "r²SCAN lattice constants, Å": [3.173, 3.173, 3.173], "r²SCAN bulk modulus, under a uniform stretch with no relaxation, GPa": 321, "supercell": "108 sites, about 13 Å or more from their images"}, "traps": "In r²SCAN, a vacancy binds this guest by 4.82 eV. With vacancies in equilibrium, r²SCAN has only about 10^-9 of the guests as interstitials at 400 °C. So a measured diffusivity would be that much lower, unless the guest moves faster with vacancies, which wasn't calculated. Such traps lower the effective diffusivity, but not the steady permeation by interstitials.", "values": {"migration barrier in all three dimensions, eV": {"static": {"r²SCAN": 0.08, "r²SCAN+rVV10": 0.08, "PBEsol": 0.07, "RPBE": 0.06}, "with zero-point energies": {"r²SCAN": 0.07, "r²SCAN+rVV10": 0.07, "PBEsol": 0.06, "RPBE": 0.05}}, "agreement": "r²SCAN, r²SCAN+rVV10, PBEsol and RPBE put the lowest static barrier from 0.06 to 0.08 eV, a spread of 25% of r²SCAN's value.", "diffusivity": {"log₁₀ D, with D in m²/s": {"100 °C": {"r²SCAN": -8.2, "r²SCAN+rVV10": -8.3, "PBEsol": -8.1, "RPBE": -8.0}, "400 °C": {"r²SCAN": -7.8, "r²SCAN+rVV10": -7.8, "PBEsol": -7.7, "RPBE": -7.6}, "800 °C": {"r²SCAN": -7.5, "r²SCAN+rVV10": -7.6, "PBEsol": -7.5, "RPBE": -7.5}}, "activation energy at 400 °C, eV": {"r²SCAN": 0.08, "r²SCAN+rVV10": 0.08, "PBEsol": 0.07, "RPBE": 0.06}, "log₁₀ D₀ at 400 °C, with D₀ in m²/s": {"r²SCAN": -7.2, "r²SCAN+rVV10": -7.2, "PBEsol": -7.2, "RPBE": -7.2}}, "log₁₀ of the permeability, in atoms m⁻¹ s⁻¹": {"under He": {"100 °C": {"r²SCAN": -72.8, "r²SCAN+rVV10": -72.9, "PBEsol": -68.4, "RPBE": -73.1}, "400 °C": {"r²SCAN": -33.1, "r²SCAN+rVV10": -33.2, "PBEsol": -30.7, "RPBE": -33.3}, "800 °C": {"r²SCAN": -14.7, "r²SCAN+rVV10": -14.7, "PBEsol": -13.2, "RPBE": -14.8}}}}, "the lowest form, in r²SCAN": {"form": "The guest lies 1.77 Å from the nearest site, which is one of W.", "guest's nearest atoms' distances, Å": {"W": [1.93, 1.93, 1.93, 1.93]}, "guest's Bader charge, e": -0.21, "guest's Bader volume, Å³": 3.2, "quanta of the guest's vibrations, meV": [59, 59, 62], "relaxation volume, Å³": 5.5, "strain energy of the fixed cell, eV": 0.02, "atoms around the guest (x y z from it, Å)": "W 0.00 -1.72 -0.87; W -1.72 0.00 0.87; W 0.00 1.72 -0.87; W 1.72 0.00 0.87; W 0.00 1.59 2.39; W 0.00 -1.59 2.39; W 1.59 0.00 -2.39; W -1.59 0.00 -2.39"}, "the highest saddle for travel in all three dimensions, in r²SCAN": {"on a hop in which": "the guest moves 1.12 Å", "form": "The guest lies 1.61 Å from the nearest site, which is one of W.", "guest's nearest atoms' distances, Å": {"W": [1.82, 1.87, 1.87]}, "guest's Bader charge, e": -0.2, "guest's Bader volume, Å³": 3.2, "quanta of the guest's vibrations across the path, meV": [76, 88], "relaxation volume, Å³": 5.8, "strain energy of the fixed cell, eV": 0.02, "atoms around the guest (x y z from it, Å)": "W 0.00 1.28 1.28; W -1.74 -0.49 -0.49; W 1.74 -0.49 -0.49; W 0.00 -2.10 1.17; W 0.00 1.17 -2.10; W 0.00 -2.04 -2.04; W 1.59 -0.45 2.72; W -1.59 -0.45 2.72; W 1.59 2.72 -0.45; W -1.59 2.72 -0.45"}, "path": {"about": "These hops can be repeated without end, with any steps between forms that differ by under 0.35 Å, which are taken to have no barrier and aren't listed. Energies here are r²SCAN's with the quicker settings, which can be 0.1 eV or more off, over form A, which is the lowest. A form with no energy wasn't fully relaxed in DFT, and its shape may be a learned potential's.", "forms": {"A": {"energy, eV": 0.0, "form": "The guest lies 1.77 Å from the nearest site, which is one of W.", "guest's nearest atoms' distances, Å": {"W": [1.93, 1.93, 1.93, 1.93]}}}, "hops": [{"from": "A", "to": "A", "in which": "the guest moves 1.12 Å", "top, eV": 0.07}]}, "notes_on_the_results": {"doubts": ["With zero-point energies the barrier is under 2 kT at 400 °C, so the diffusivities are only rough."]}, "run_times": ["a perfect crystal, relaxed in r²SCAN in VASP, 3 runs (1 atoms): 56 to 120 s each on 32 vCPUs (AMD EPYC).", "a perfect crystal, relaxed in PBEsol in VASP, 2 runs (1 atoms): 42 to 55 s each on 32 vCPUs (AMD EPYC).", "a perfect crystal, relaxed in RPBE in VASP, 2 runs (1 atoms): 82 to 168 s each on 32 vCPUs (AMD EPYC, Intel Xeon).", "a perfect crystal, relaxed in r²SCAN+rVV10 in VASP, 2 runs (1 atoms): 68 to 73 s each on 32 vCPUs (AMD EPYC).", "a reference gas, relaxed in r²SCAN in VASP, with its vibrations (1 atoms): 48 s on 16 vCPUs (AMD EPYC).", "a reference gas, relaxed in PBEsol in VASP, with its vibrations (1 atoms): 33 s on 16 vCPUs (AMD EPYC).", "a reference gas, relaxed in RPBE in VASP, with its vibrations (1 atoms): 43 s on 16 vCPUs (AMD EPYC).", "a reference gas, relaxed in r²SCAN+rVV10 in VASP, with its vibrations (1 atoms): 65 s on 16 vCPUs (AMD EPYC).", "single points in r²SCAN and r²SCAN+rVV10 in VASP, with Bader charges by critic2, and r²SCAN's levels on the fine mesh, 3 runs (108 to 109 atoms): 3,841 to 6,635 s each on 32 vCPUs (AMD EPYC, Intel Xeon).", "a PBEsol single point in VASP, on the coarse mesh, 3 runs (108 to 109 atoms): 1,577 to 1,936 s each on 16 vCPUs (AMD EPYC, Intel Xeon).", "a RPBE single point in VASP, on the coarse mesh, 3 runs (108 to 109 atoms): 1,191 to 1,364 s each on 16 vCPUs (AMD EPYC, Intel Xeon).", "a search for forms and paths with the learned potential PET-MAD-S 1.6, which only proposes structures (109 atoms): 3,821 s on 8 vCPUs (AMD EPYC).", "a search for forms and paths with the learned potential PET-OMAD-S 1.0, which only proposes structures (109 atoms): 2,434 s on 8 vCPUs (AMD EPYC).", "the choice of the next runs, with any further paths from the learned potential PET-MAD-S 1.6, 8 runs: 2 to 3 s each on 4 vCPUs (AMD EPYC, Intel Xeon).", "a r²SCAN single point in VASP, to screen a proposed structure, 7 runs (109 atoms): 929 to 1,883 s each on 16 vCPUs (AMD EPYC).", "a r²SCAN relaxation in VASP, with the guest's force constants, 3 runs (109 atoms): 4,111 to 5,320 s each on 32 vCPUs (AMD EPYC).", "a r²SCAN search for a saddle in VASP, with the guest's force constants and a descent to its ends, 4 runs (109 atoms): 4,397 to 5,713 s each on 32 vCPUs (AMD EPYC, Intel Xeon).", "a r²SCAN search for a saddle in VASP, from an elastic band, with the guest's force constants and a descent to its ends (109 atoms): 17,990 s on 32 vCPUs (AMD EPYC).", "PBEsol single points in VASP, with and without spin, 2 runs (109 atoms): 2,435 to 3,631 s each on 16 vCPUs (AMD EPYC, Intel Xeon)."]}